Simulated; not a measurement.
{"material": "Pm-3m YZn(100) on Fd-3m Ge(100)", "family": "metals on semiconductors and insulators", "design": {"substrate": "Ge", "film": "YZn", "fit": 1}, "method": "One abrupt interface between two stoichiometric slabs in vacuum, at 0 K, with the film strained to the substrate. Indices are on the axes of each space group's standard setting. Each crystal was relaxed beforehand in r²SCAN+rVV10 in VASP. The learned potential PET-MAD ranked its faces and endings, and with D3 chose the arrangement, and but for magnetic metals and some other magnets set the film's thinning and inner displacements and each slab's far face, which DFT holds as they are. r²SCAN+rVV10 in our DFT code (PAW, 480 eV, dipole correction) relaxed up to 6 Å on each side of the interface, and the same atoms of each slab alone, for up to three pairs of endings. The values are those of the pair with the highest work of separation less the cost of its two cuts, which is the potential's less what the bare slabs gain in DFT. Band edges are those of the unstrained bulk crystals in HSE06, plus any spin–orbit shift from r²SCAN in VASP, lined up by the atoms' potentials in each slab's middle, and followed to the interface along any field there.", "check_against_measurements": {"summary": "The barriers were compared with published measurements on 249 pairs, whatever face was measured and with a pair's two barriers related by its measured gap, and were 0.45 eV off for electrons and 0.53 for holes (root mean square), with the largest misses on wide gaps. Their differences between two substrates under one metal beat predicting none, though for electrons only narrowly without the gaps of over 5 eV, but those between two metals on one substrate didn't: they were 0.44 eV off against 0.38, though 70% of those measured at 0.2 eV or more had the right sign. The works were compared with those of 62 pairs, mostly from liquid drops on ceramics or glass and then raised by 28% (the median by which the solid metals' calculated surface energies exceed their liquids' measured surface tensions), and were 0.76 J/m² too high on average, most of all on nitrides, SiC and diamond, and their differences were worse than predicting none (1.04 against 0.54 J/m²). The dipole is unchecked. Where two metals' barriers were calculated to differ by 0.65 eV or more, the measured difference was typically a third of that, so a ranking of metals is the calculation's, and may not hold in real contacts. The 25 electron barriers that were calculated at 0.6 eV or less, with 1.5 eV or more for holes, were 0.5 eV too low on average. About a fifth of the library was added after this comparison: most of its magnets, ordered alloys and semimetals, every crystal of over 24 atoms, and those with Pr, Nd or a noble gas. Eleven electron barriers with those metals, seven of them Cr's, were then 0.77 eV off, or 0.43 without Cr on BN, which was 2.2 eV too low. Three more were stopped unfinished.", "properties": {"electron barrier": {"bar": "missed, with an error in a change of substrate of 0.63 eV, against a bar of 0.40 and 1.31 for predicting no change", "least_change_taken_as_resolved": "0.65 eV"}, "hole barrier": {"bar": "missed, with an error in a change of substrate of 0.80 eV, against a bar of 0.40 and 1.71 for predicting no change", "least_change_taken_as_resolved": "0.8 eV"}}, "failed": {"a barrier's change between two metals on one substrate": "an error of 0.44 eV, against a bar of 0.40 and 0.38 for predicting no change", "work of separation": "an error in a change of 1.04 J/m², against a bar of 0.45 and 0.54 for predicting no change"}}, "known_limit": "Against measurements of liquid metals on crystals with a gap, this method's works of separation did worse than predicting no change. They are those of ideal, clean faces, and can be many times the measured ones, above all on diamond, SiC and nitrides. Our DFT code often warns that a k-mesh, which is shifted off Γ, lacks the crystal's symmetry. For 107 bulk crystals with that warning, the HSE06 gaps were within 0.1 eV of VASP's. Its effect on the slabs is untested.", "warnings": ["Nothing tests how far the two crystals would react in time, or whether this interface could be grown. Other faces, endings or oxygen contents can give very different values."], "caution": "Some of these results are doubtful; see the notes after them.", "substrate": {"formula": "Ge", "space_group": "Fd-3m", "lattice_lengths_A": [5.658, 5.658, 5.658], "face": "(100)", "cells_in_the_ending": 1, "outer_planes_before_relaxing": "Ge, Ge at 1.4 Å, Ge at 2.8 Å", "hse06_gap_eV": 0.67, "r2scan_rvv10_gap_without_spin_orbit_coupling_eV": 0.44, "spin_orbit_coupling_included": true, "bare_ionisation_energy_eV": 4.55, "bare_electron_affinity_eV": 3.88}, "film": {"formula": "YZn", "space_group": "Pm-3m", "lattice_lengths_A": [3.553, 3.553, 3.553], "face": "(100)", "cells_in_the_ending": 1, "outer_planes_before_relaxing": "Y, Zn at 1.8 Å", "on_the_relaxed_bare_face": "each element's outermost atom lies at a depth of 0.0 Å for Y and 1.6 Å for Zn", "note": "The lattice lengths are the unstrained crystal's, and the bare levels the strained film's.", "bare_work_function_eV": 3.14}, "fit": "5 cells of YZn(100) on 4 of Ge(100), with [02-1] along [011], in 64.0 Å² and 112 atoms; the film is strained by +0.7% and +0.7% in the plane and −0.6% along its normal", "values": {"electron_barrier_eV": 0.71, "hole_barrier_eV": -0.04, "work_of_separation_J_per_m2": 2.58, "shortest_distance_across_A": 2.58, "interface_dipole_eV": -1.45}, "standard_errors": {"electron_barrier_eV": 0.2, "hole_barrier_eV": 0.2, "interface_dipole_eV": 0.2}, "definitions": {"electron_barrier_eV": "The substrate's conduction edge less the Fermi level.", "hole_barrier_eV": "The Fermi level less the substrate's valence edge.", "work_of_separation_J_per_m2": "The energy to part the interface into two relaxed slabs, with the film still strained.", "shortest_distance_across_A": "The shortest distance between an atom of the substrate and one of the film.", "interface_dipole_eV": "How far joining raises the film's levels against the substrate's, from where a common vacuum level puts them.", "standard_errors": "Rough allowances for tied endings, a field in a slab, charge in r²SCAN's bands or a semimetal's gap on the k-mesh. They aren't statistical, and leave out the method's own error."}, "search": ["the learned potential PET-MAD, with D3's dispersion, relaxed 32 placings of 2 pairs of endings, and has a work of separation of 2.62 J/m² for this one", "Ge ends, before relaxing and in one cell of its face, in Ge, Ge at 1.4 Å, Ge at 2.8 Å", "YZn ends, before relaxing and in one cell of its face, in Y, Zn at 1.8 Å", "the far face of Ge, away from the interface, is capped with hydrogen, which the count of atoms includes"], "other_endings": ["in the same DFT with YZn ending in Zn, Y at 1.8 Å, which ranks 0.52 J/m² behind: electron barrier 0.59 eV, hole barrier 0.08 eV, dipole −0.11 eV and work of separation 2.05 J/m², with a bare work function of 4.36 eV for YZn and Zn–Ge nearest across (its joined cell's furthest atom, of Ge, moved 0.76 Å)"], "bonding": "shortest distance across 2.58 Å (Zn–Ge, the film's atom first); contacts within 1.17 times their covalent radii and 0.7 Å of both atoms' shortest: Zn–Ge 1.6 per nm² at 2.58 Å, Y–Ge 31.2 per nm² at 2.72–3.44 Å", "structure": {"cell_A": [[8.002, 0.0, 0.0], [0.0, 8.002, 0.0], [0.0, 0.0, 50.4]], "symbols": "Ge Ge Ge Ge Ge Ge Ge Ge Ge Ge Ge Ge Ge Ge Ge Ge H H Ge Ge Ge Ge Ge Ge Ge Ge Ge Ge Ge Ge Ge Ge Ge Ge H H Ge Ge Ge Ge Ge Ge Ge Ge Ge Ge Ge Ge Ge Ge Ge Ge H H Ge Ge Ge Ge Ge Ge Ge Ge Ge Ge Ge Ge Ge Ge Ge Ge H H Zn Y Zn Y Zn Y Zn Y Zn Y Zn Y Zn Y Zn Y Zn Y Zn Y Zn Y Zn Y Zn Y Zn Y Zn Y Zn Y Zn Y Zn Y Zn Y Zn Y", "substrate_atoms": 72, "positions_from_the_learned_potential_A": [[0.01, 2.01, 8.12], [0.0, 0.01, 9.49], [2.0, 0.0, 10.9], [2.0, 2.0, 12.32], [-0.0, 2.0, 13.74], [-0.0, 4.0, 15.15], [2.0, 4.0, 16.57], [2.0, 2.0, 17.98], [0.0, 2.0, 19.4], [0.0, 0.0, 20.81], [2.0, -0.0, 22.23], [2.0, 2.0, 23.64], [7.96, 2.02, 25.14], [7.98, 7.92, 26.47], [2.02, 0.15, 27.84], [1.84, 2.14, 29.33], [1.19, 2.02, 7.17], [6.81, 2.01, 7.18], [0.01, 6.01, 8.12], [0.0, 4.01, 9.49], [2.0, 4.01, 10.9], [2.0, 6.01, 12.32], [-0.0, 6.0, 13.74], [-0.0, 8.0, 15.15], [2.0, 8.0, 16.57], [2.0, 6.0, 17.98], [0.0, 6.0, 19.4], [-0.0, 4.0, 20.81], [2.0, 4.0, 22.23], [2.0, 6.0, 23.64], [0.02, 5.97, 25.02], [7.93, 4.07, 26.57], [2.06, 4.08, 27.83], [2.47, 6.17, 29.21], [1.19, 6.02, 7.17], [6.81, 6.01, 7.18], [4.01, 2.01, 8.12], [4.0, 0.01, 9.49], [6.0, 0.0, 10.9], [6.0, 2.0, 12.32], [4.0, 2.0, 13.74], [4.0, 4.0, 15.15], [6.0, 4.0, 16.57], [6.0, 2.0, 17.98], [4.0, 2.0, 19.4], [4.0, -0.0, 20.81], [6.0, -0.0, 22.23], [6.0, 2.0, 23.64], [4.04, 2.02, 25.07], [4.05, 7.99, 26.44], [5.99, 7.24, 27.78], [6.14, 0.64, 29.76], [5.2, 2.02, 7.17], [2.81, 2.01, 7.18], [4.01, 6.01, 8.12], [4.0, 4.01, 9.49], [6.0, 4.01, 10.9], [6.0, 6.01, 12.32], [4.0, 6.0, 13.74], [4.0, 8.0, 15.15], [6.0, 8.0, 16.57], [6.0, 6.0, 17.98], [4.0, 6.0, 19.4], [4.0, 4.0, 20.81], [6.0, 4.0, 22.23], [6.0, 6.0, 23.64], [3.97, 5.99, 25.03], [4.1, 4.02, 26.49], [5.98, 4.56, 28.07], [0.13, 5.49, 30.15], [5.2, 6.02, 7.17], [2.81, 6.01, 7.18], [4.73, 3.71, 43.23], [5.53, 6.11, 41.65], [4.73, 3.71, 39.87], [5.53, 6.11, 38.12], [4.73, 3.71, 36.36], [5.52, 6.13, 34.54], [4.87, 3.79, 32.78], [5.37, 6.07, 30.65], [6.33, 0.51, 43.23], [7.13, 2.91, 41.65], [6.33, 0.51, 39.87], [7.13, 2.91, 38.12], [6.33, 0.51, 36.36], [7.11, 2.92, 34.52], [6.4, 0.43, 32.8], [7.02, 3.03, 30.7], [1.53, 2.11, 43.23], [2.33, 4.51, 41.65], [1.53, 2.11, 39.87], [2.33, 4.51, 38.12], [1.53, 2.11, 36.36], [2.33, 4.5, 34.66], [1.46, 2.09, 33.08], [2.35, 4.22, 31.24], [3.13, 6.91, 43.23], [3.93, 1.3, 41.65], [3.13, 6.91, 39.87], [3.93, 1.31, 38.12], [3.13, 6.91, 36.36], [3.94, 1.33, 34.63], [3.12, 6.86, 32.91], [3.96, 1.31, 31.3], [7.93, 5.31, 43.23], [0.73, 7.71, 41.65], [7.93, 5.31, 39.87], [0.73, 7.71, 38.12], [7.93, 5.31, 36.36], [0.73, 7.68, 34.63], [7.87, 5.41, 32.77], [0.79, 0.02, 31.0]], "relaxed_positions_A": [[0.01, 2.01, 8.12], [0.0, 0.01, 9.49], [2.0, 0.0, 10.9], [2.0, 2.0, 12.32], [0.0, 2.0, 13.74], [0.0, 4.0, 15.15], [2.0, 4.0, 16.57], [2.0, 2.0, 17.98], [0.0, 2.0, 19.4], [0.0, 0.0, 20.81], [2.0, 0.0, 22.23], [2.0, 2.0, 23.64], [7.96, 2.03, 25.14], [7.96, 7.93, 26.46], [1.99, 0.14, 27.85], [1.75, 2.14, 29.34], [1.19, 2.02, 7.17], [6.81, 2.01, 7.18], [0.01, 6.01, 8.12], [0.0, 4.01, 9.49], [2.0, 4.01, 10.9], [2.0, 6.01, 12.32], [0.0, 6.0, 13.74], [0.0, 8.0, 15.15], [2.0, 8.0, 16.57], [2.0, 6.0, 17.98], [0.0, 6.0, 19.4], [0.0, 4.0, 20.81], [2.0, 4.0, 22.23], [2.0, 6.0, 23.64], [0.02, 5.97, 25.02], [7.91, 4.08, 26.59], [2.05, 4.1, 27.86], [2.46, 6.2, 29.26], [1.19, 6.02, 7.17], [6.81, 6.01, 7.18], [4.01, 2.01, 8.12], [4.0, 0.01, 9.49], [6.0, 0.0, 10.9], [6.0, 2.0, 12.32], [4.0, 2.0, 13.74], [4.0, 4.0, 15.15], [6.0, 4.0, 16.57], [6.0, 2.0, 17.98], [4.0, 2.0, 19.4], [4.0, 0.0, 20.81], [6.0, 0.0, 22.23], [6.0, 2.0, 23.64], [4.03, 2.02, 25.08], [4.04, 8.0, 26.47], [5.99, 7.22, 27.79], [6.23, 0.57, 29.8], [5.2, 2.02, 7.17], [2.81, 2.01, 7.18], [4.01, 6.01, 8.12], [4.0, 4.01, 9.49], [6.0, 4.01, 10.9], [6.0, 6.01, 12.32], [4.0, 6.0, 13.74], [4.0, 8.0, 15.15], [6.0, 8.0, 16.57], [6.0, 6.0, 17.98], [4.0, 6.0, 19.4], [4.0, 4.0, 20.81], [6.0, 4.0, 22.23], [6.0, 6.0, 23.64], [3.97, 6.01, 25.04], [4.09, 4.04, 26.49], [5.94, 4.58, 28.08], [0.13, 5.54, 30.19], [5.2, 6.02, 7.17], [2.81, 6.01, 7.18], [4.78, 3.68, 43.19], [5.57, 6.07, 41.61], [4.78, 3.68, 39.83], [5.58, 6.08, 38.08], [4.78, 3.68, 36.31], [5.57, 6.09, 34.54], [4.87, 3.73, 32.75], [5.37, 6.03, 30.68], [6.38, 0.47, 43.19], [7.17, 2.87, 41.61], [6.38, 0.48, 39.83], [7.18, 2.88, 38.08], [6.38, 0.48, 36.31], [7.16, 2.88, 34.48], [6.36, 0.43, 32.77], [7.01, 3.04, 30.64], [1.58, 2.08, 43.19], [2.37, 4.47, 41.61], [1.58, 2.08, 39.83], [2.37, 4.48, 38.08], [1.57, 2.08, 36.31], [2.4, 4.49, 34.66], [1.58, 2.07, 33.12], [2.36, 4.21, 31.25], [3.18, 6.88, 43.19], [3.97, 1.27, 41.61], [3.18, 6.88, 39.83], [3.98, 1.28, 38.08], [3.17, 6.88, 36.31], [3.99, 1.29, 34.61], [3.2, 6.88, 32.91], [3.98, 1.33, 31.17], [7.98, 5.28, 43.19], [0.77, 7.68, 41.61], [7.98, 5.28, 39.83], [0.77, 7.68, 38.08], [7.98, 5.28, 36.31], [0.76, 7.65, 34.62], [7.9, 5.36, 32.75], [0.84, 0.02, 31.08]], "largest_force_eV_per_A": 0.018}, "notes_on_the_results": {"warnings": ["The Fermi level has reached r²SCAN's own valence band, whose carriers hold it back, so the barriers are less sure. The edges are read just behind the relaxed atoms.", "A negative barrier's size isn't reliable, since the edges were corrected after the charge had settled, and the k-mesh misses the band's extremum. It means that there is little or no barrier, and that the other is about the gap.", "The joined cell has rearranged, moving an atom of Ge in Ge by 2.4 Å, and another search could end elsewhere.", "The crystals have begun to react or mix, and the values include that. These atoms have lost at least half of their shortest bonds to their own crystal, and are bonded to the other: 1 Ge of Ge (from Ge to Y) and 1 Ge of Ge (from Ge to Zn)."]}, "run_times": ["structure search with the learned potential PET-MAD and D3 (112 atoms): 300 s on 16 vCPUs (AMD EPYC).", "r²SCAN+rVV10 potentials and edges of a bulk crystal in our DFT code (2 atoms): 3 s on 16 vCPUs (AMD EPYC).", "HSE06 band edges of a bulk crystal in our DFT code (2 atoms): 4 s on 16 vCPUs (AMD EPYC).", "r²SCAN+rVV10 relaxation of a slab in our DFT code, 5 runs (40 to 112 atoms): 53 to 295 s each on 16 vCPUs (AMD EPYC, Intel Xeon).", "r²SCAN+rVV10 single point of a slab in our DFT code, 5 runs (40 to 112 atoms): 43 to 442 s each on 16 vCPUs (AMD EPYC, Intel Xeon)."]}